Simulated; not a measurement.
{"series": "Ordered monolayers: R–COOH → RCOO* + H*; bare rutile TiO₂(110); 3.49 molecules per nm²", "what_changes": "the tail", "about": "These values are gathered from the members' own records, and the series may have further members that aren't given here. A pair of members is compared in the methods that have both. The methods disagree on it if two put it in opposite orders, each by more than any stated margin, and it's otherwise too close to tell if one is within that margin. Signs are counted likewise. A percentage is null where the mean size is within the margin. Agreement between methods doesn't show that they're right.", "quantities": [{"quantity": "the energy of the equation, per molecule, in eV", "methods_and_checks": ["Plane-wave PAW DFT in VASP 6.6.1, at 0 K with no vibrations. rev-vdW-DF2 relaxed the structures, and r²SCAN+rVV10, optB88-vdW and BEEF-vdW are single points on those. These calculations missed our marks against measured monolayers, as their changes of work function are off by 69 to 87%, mostly too negative, and their energies are unchecked. A second, harder search of 55 random layers found a packing over 0.1 eV lower for 3 of them, by up to 0.3 eV (16%). It moved their changes of work function, which depend strongly on the packing, by about 0.14 eV (12%) on average, and by up to 1.6 eV."], "members": [{"member": "R = ethyl", "note": "Protons moved as it relaxed. In each cell the molecules have given 1 to the face, where by the equation they give 2. The values are of the relaxed structure.", "rev-vdW-DF2": -1.73, "r²SCAN+rVV10": -1.93, "optB88-vdW": -1.9, "BEEF-vdW": -1.27}, {"member": "R = butyl", "note": "Protons moved as it relaxed. In each cell the molecules have given 1 to the face, where by the equation they give 2. The values are of the relaxed structure.", "rev-vdW-DF2": -1.9, "r²SCAN+rVV10": -2.09, "optB88-vdW": -2.15, "BEEF-vdW": -1.42}, {"member": "R = 1H,1H,2H,2H-perfluorohexyl", "note": "Protons moved as it relaxed. In each cell the molecules have given 1 to the face, where by the equation they give 2. The values are of the relaxed structure.", "rev-vdW-DF2": -1.97, "r²SCAN+rVV10": -2.21, "optB88-vdW": -2.33, "BEEF-vdW": -1.64}, {"member": "R = pentafluorophenyl", "rev-vdW-DF2": -2.0, "r²SCAN+rVV10": -2.26, "optB88-vdW": -2.29, "BEEF-vdW": -1.56}, {"member": "R = phenyl", "rev-vdW-DF2": -1.83, "r²SCAN+rVV10": -2.05, "optB88-vdW": -2.07, "BEEF-vdW": -1.35}, {"member": "R = benzyl", "rev-vdW-DF2": -2.01, "r²SCAN+rVV10": -2.24, "optB88-vdW": -2.3, "BEEF-vdW": -1.45}, {"member": "R = octyl", "rev-vdW-DF2": -2.18, "r²SCAN+rVV10": -2.36, "optB88-vdW": -2.56, "BEEF-vdW": -1.7}, {"member": "R = 1H,1H,2H,2H-perfluorodecyl", "note": "Protons moved as it relaxed. In each cell the molecules have given 1 to the face, where by the equation they give 2. The values are of the relaxed structure.", "rev-vdW-DF2": -2.2, "r²SCAN+rVV10": -2.51, "optB88-vdW": -2.77, "BEEF-vdW": -2.0}, {"member": "R = 11-aminoundecyl", "note": "Protons moved as it relaxed. In each cell the molecules have given 1 to the face, where by the equation they give 2. The values are of the relaxed structure.", "rev-vdW-DF2": -2.58, "r²SCAN+rVV10": -2.79, "optB88-vdW": -3.1, "BEEF-vdW": -1.98}, {"member": "R = 11-hydroxyundecyl", "rev-vdW-DF2": -2.55, "r²SCAN+rVV10": -2.75, "optB88-vdW": -3.05, "BEEF-vdW": -1.98}, {"member": "R = undec-10-enyl", "note": "Protons moved as it relaxed. In each cell the molecules have given 1 to the face, where by the equation they give 2. The values are of the relaxed structure.", "rev-vdW-DF2": -2.38, "r²SCAN+rVV10": -2.59, "optB88-vdW": -2.86, "BEEF-vdW": -1.84}, {"member": "R = undecyl", "rev-vdW-DF2": -2.42, "r²SCAN+rVV10": -2.6, "optB88-vdW": -2.89, "BEEF-vdW": -1.93}, {"member": "R = 12,12,12-trifluorododecyl", "rev-vdW-DF2": -2.52, "r²SCAN+rVV10": -2.74, "optB88-vdW": -3.07, "BEEF-vdW": -2.02}, {"member": "R = biphenyl-4-yl", "rev-vdW-DF2": -2.13, "r²SCAN+rVV10": -2.35, "optB88-vdW": -2.51, "BEEF-vdW": -1.61}, {"member": "R = dodecyl", "rev-vdW-DF2": -2.52, "r²SCAN+rVV10": -2.69, "optB88-vdW": -3.03, "BEEF-vdW": -2.02}, {"member": "R = octadecyl", "rev-vdW-DF2": -3.02, "r²SCAN+rVV10": -3.22, "optB88-vdW": -3.75, "BEEF-vdW": -2.35}], "agreement": {"margin": 0.1, "all methods": {"on_each_member's_sign": {"agree": 16, "disagree": 0}, "on_each_pair's_order": {"agree": 86, "disagree": 1, "too_close_to_tell": 33}}, "r²SCAN+rVV10 against rev-vdW-DF2": {"on_each_member's_sign": {"agree": 16, "disagree": 0}, "on_each_pair's_order": {"agree": 96, "disagree": 0, "too_close_to_tell": 24}, "mean_difference": -0.215, "mean_absolute_difference_as_percent_of_the_mean_size": 9.6, "mean_absolute_difference_in_changes_between_members_as_percent_of_their_mean_size": 9.4}, "optB88-vdW against rev-vdW-DF2": {"on_each_member's_sign": {"agree": 16, "disagree": 0}, "on_each_pair's_order": {"agree": 100, "disagree": 0, "too_close_to_tell": 20}, "mean_difference": -0.418, "mean_absolute_difference_as_percent_of_the_mean_size": 18.6, "mean_absolute_difference_in_changes_between_members_as_percent_of_their_mean_size": 43.4}, "BEEF-vdW against rev-vdW-DF2": {"on_each_member's_sign": {"agree": 16, "disagree": 0}, "on_each_pair's_order": {"agree": 88, "disagree": 1, "too_close_to_tell": 31}, "mean_difference": 0.489, "mean_absolute_difference_as_percent_of_the_mean_size": 21.8, "mean_absolute_difference_in_changes_between_members_as_percent_of_their_mean_size": 28.5}}}, {"quantity": "the change of work function, in eV", "methods_and_checks": ["Plane-wave PAW DFT in VASP 6.6.1, at 0 K with no vibrations. rev-vdW-DF2 relaxed the structures, and r²SCAN+rVV10, optB88-vdW and BEEF-vdW are single points on those. These calculations missed our marks against measured monolayers, as their changes of work function are off by 69 to 87%, mostly too negative, and their energies are unchecked. A second, harder search of 55 random layers found a packing over 0.1 eV lower for 3 of them, by up to 0.3 eV (16%). It moved their changes of work function, which depend strongly on the packing, by about 0.14 eV (12%) on average, and by up to 1.6 eV."], "members": [{"member": "R = ethyl", "note": "Protons moved as it relaxed. In each cell the molecules have given 1 to the face, where by the equation they give 2. The values are of the relaxed structure.", "rev-vdW-DF2": -1.89, "r²SCAN+rVV10": -1.94, "optB88-vdW": -1.89, "BEEF-vdW": -1.81}, {"member": "R = butyl", "note": "Protons moved as it relaxed. In each cell the molecules have given 1 to the face, where by the equation they give 2. The values are of the relaxed structure.", "rev-vdW-DF2": -1.78, "r²SCAN+rVV10": -1.82, "optB88-vdW": -1.77, "BEEF-vdW": -1.7}, {"member": "R = 1H,1H,2H,2H-perfluorohexyl", "note": "Protons moved as it relaxed. In each cell the molecules have given 1 to the face, where by the equation they give 2. The values are of the relaxed structure.", "rev-vdW-DF2": 0.2, "r²SCAN+rVV10": 0.16, "optB88-vdW": 0.21, "BEEF-vdW": 0.29}, {"member": "R = pentafluorophenyl", "rev-vdW-DF2": 0.07, "r²SCAN+rVV10": 0.05, "optB88-vdW": 0.09, "BEEF-vdW": 0.21}, {"member": "R = phenyl", "rev-vdW-DF2": -1.69, "r²SCAN+rVV10": -1.7, "optB88-vdW": -1.7, "BEEF-vdW": -1.6}, {"member": "R = benzyl", "rev-vdW-DF2": -1.01, "r²SCAN+rVV10": -1.01, "optB88-vdW": -1.0, "BEEF-vdW": -0.91}, {"member": "R = octyl", "rev-vdW-DF2": -1.36, "r²SCAN+rVV10": -1.38, "optB88-vdW": -1.35, "BEEF-vdW": -1.26}, {"member": "R = 1H,1H,2H,2H-perfluorodecyl", "note": "Protons moved as it relaxed. In each cell the molecules have given 1 to the face, where by the equation they give 2. The values are of the relaxed structure.", "rev-vdW-DF2": 0.21, "r²SCAN+rVV10": 0.17, "optB88-vdW": 0.22, "BEEF-vdW": 0.29}, {"member": "R = 11-aminoundecyl", "note": "Protons moved as it relaxed. In each cell the molecules have given 1 to the face, where by the equation they give 2. The values are of the relaxed structure.", "rev-vdW-DF2": -2.48, "r²SCAN+rVV10": -2.54, "optB88-vdW": -2.48, "BEEF-vdW": -2.39}, {"member": "R = 11-hydroxyundecyl", "rev-vdW-DF2": -1.02, "r²SCAN+rVV10": -1.03, "optB88-vdW": -1.01, "BEEF-vdW": -0.91}, {"member": "R = undec-10-enyl", "note": "Protons moved as it relaxed. In each cell the molecules have given 1 to the face, where by the equation they give 2. The values are of the relaxed structure.", "rev-vdW-DF2": -1.42, "r²SCAN+rVV10": -1.46, "optB88-vdW": -1.42, "BEEF-vdW": -1.35}, {"member": "R = undecyl", "rev-vdW-DF2": -1.22, "r²SCAN+rVV10": -1.24, "optB88-vdW": -1.22, "BEEF-vdW": -1.12}, {"member": "R = 12,12,12-trifluorododecyl", "rev-vdW-DF2": -0.63, "r²SCAN+rVV10": -0.64, "optB88-vdW": -0.62, "BEEF-vdW": -0.52}, {"member": "R = biphenyl-4-yl", "rev-vdW-DF2": -1.73, "r²SCAN+rVV10": -1.74, "optB88-vdW": -1.74, "BEEF-vdW": -1.63}, {"member": "R = dodecyl", "rev-vdW-DF2": -1.29, "r²SCAN+rVV10": -1.31, "optB88-vdW": -1.28, "BEEF-vdW": -1.19}, {"member": "R = octadecyl", "rev-vdW-DF2": -1.31, "r²SCAN+rVV10": -1.32, "optB88-vdW": -1.3, "BEEF-vdW": -1.21}], "agreement": {"margin": 0.3, "all methods": {"on_each_member's_sign": {"agree": 13, "disagree": 0, "too_close_to_tell": 3}, "on_each_pair's_order": {"agree": 92, "disagree": 0, "too_close_to_tell": 28}}, "r²SCAN+rVV10 against rev-vdW-DF2": {"on_each_member's_sign": {"agree": 13, "disagree": 0, "too_close_to_tell": 3}, "on_each_pair's_order": {"agree": 92, "disagree": 0, "too_close_to_tell": 28}, "mean_difference": -0.025, "mean_absolute_difference_as_percent_of_the_mean_size": 2.1, "mean_absolute_difference_in_changes_between_members_as_percent_of_their_mean_size": 2.3}, "optB88-vdW against rev-vdW-DF2": {"on_each_member's_sign": {"agree": 13, "disagree": 0, "too_close_to_tell": 3}, "on_each_pair's_order": {"agree": 93, "disagree": 0, "too_close_to_tell": 27}, "mean_difference": 0.00563, "mean_absolute_difference_as_percent_of_the_mean_size": 0.7, "mean_absolute_difference_in_changes_between_members_as_percent_of_their_mean_size": 1.0}, "BEEF-vdW against rev-vdW-DF2": {"on_each_member's_sign": {"agree": 13, "disagree": 0, "too_close_to_tell": 3}, "on_each_pair's_order": {"agree": 92, "disagree": 0, "too_close_to_tell": 28}, "mean_difference": 0.0962, "mean_absolute_difference_as_percent_of_the_mean_size": 8.0, "mean_absolute_difference_in_changes_between_members_as_percent_of_their_mean_size": 2.0}}}]}